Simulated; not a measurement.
{"material": "R-3m Bi(0001) on Fm-3m Na₂O(111)", "family": "metals on semiconductors and insulators", "design": {"substrate": "Na2O", "film": "Bi", "fit": 1}, "method": "One abrupt interface between two stoichiometric slabs in vacuum, at 0 K, with the film strained to the substrate. Indices are on the axes of each space group's standard setting. Each crystal was relaxed beforehand in r²SCAN+rVV10 in VASP. The learned potential PET-MAD ranked its faces and endings, and with D3 chose the arrangement, and but for magnetic metals and some other magnets set the film's thinning and inner displacements and each slab's far face, which DFT holds as they are. r²SCAN+rVV10 in our DFT code (PAW, 480 eV, dipole correction) relaxed up to 6 Å on each side of the interface, and the same atoms of each slab alone, for up to three pairs of endings. The values are those of the pair with the highest work of separation less the cost of its two cuts, which is the potential's less what the bare slabs gain in DFT. Band edges are those of the unstrained bulk crystals in HSE06, plus any spin–orbit shift from r²SCAN in VASP, lined up by the atoms' potentials in each slab's middle, and followed to the interface along any field there.", "check_against_measurements": {"summary": "The barriers were compared with published measurements on 249 pairs, whatever face was measured and with a pair's two barriers related by its measured gap, and were 0.45 eV off for electrons and 0.53 for holes (root mean square), with the largest misses on wide gaps. Their differences between two substrates under one metal beat predicting none, though for electrons only narrowly without the gaps of over 5 eV, but those between two metals on one substrate didn't: they were 0.44 eV off against 0.38, though 70% of those measured at 0.2 eV or more had the right sign. The works were compared with those of 62 pairs, mostly from liquid drops on ceramics or glass and then raised by 28% (the median by which the solid metals' calculated surface energies exceed their liquids' measured surface tensions), and were 0.76 J/m² too high on average, most of all on nitrides, SiC and diamond, and their differences were worse than predicting none (1.04 against 0.54 J/m²). The dipole is unchecked. Where two metals' barriers were calculated to differ by 0.65 eV or more, the measured difference was typically a third of that, so a ranking of metals is the calculation's, and may not hold in real contacts. The 25 electron barriers that were calculated at 0.6 eV or less, with 1.5 eV or more for holes, were 0.5 eV too low on average. About a fifth of the library was added after this comparison: most of its magnets, ordered alloys and semimetals, every crystal of over 24 atoms, and those with Pr, Nd or a noble gas. Eleven electron barriers with those metals, seven of them Cr's, were then 0.77 eV off, or 0.43 without Cr on BN, which was 2.2 eV too low. Three more were stopped unfinished.", "properties": {"electron barrier": {"bar": "missed, with an error in a change of substrate of 0.63 eV, against a bar of 0.40 and 1.31 for predicting no change", "least_change_taken_as_resolved": "0.65 eV"}, "hole barrier": {"bar": "missed, with an error in a change of substrate of 0.80 eV, against a bar of 0.40 and 1.71 for predicting no change", "least_change_taken_as_resolved": "0.8 eV"}}, "failed": {"a barrier's change between two metals on one substrate": "an error of 0.44 eV, against a bar of 0.40 and 0.38 for predicting no change", "work of separation": "an error in a change of 1.04 J/m², against a bar of 0.45 and 0.54 for predicting no change"}}, "known_limit": "Against measurements of liquid metals on crystals with a gap, this method's works of separation did worse than predicting no change. They are those of ideal, clean faces, and can be many times the measured ones, above all on diamond, SiC and nitrides. Our DFT code often warns that a k-mesh, which is shifted off Γ, lacks the crystal's symmetry. For 107 bulk crystals with that warning, the HSE06 gaps were within 0.1 eV of VASP's. Its effect on the slabs is untested.", "warnings": ["Nothing tests how far the two crystals would react in time, or whether this interface could be grown. Other faces, endings or oxygen contents can give very different values."], "caution": "Some of these results are doubtful; see the notes after them.", "substrate": {"formula": "Na2O", "space_group": "Fm-3m", "lattice_lengths_A": [5.461, 5.461, 5.461], "face": "(111)", "cells_in_the_ending": 1, "outer_planes_before_relaxing": "Na, O at 0.8 Å, Na at 1.6 Å", "on_the_relaxed_bare_face": "each element's outermost atom lies at a depth of 0.0 Å for Na and 0.8 Å for O", "hse06_gap_eV": 3.59, "r2scan_rvv10_gap_without_spin_orbit_coupling_eV": 2.64, "spin_orbit_coupling_included": false, "bare_ionisation_energy_eV": 3.93, "bare_electron_affinity_eV": 0.34}, "film": {"formula": "Bi", "space_group": "R-3m", "lattice_lengths_A": [4.524, 4.524, 12.052], "face": "(0001)", "cells_in_the_ending": 1, "outer_planes_before_relaxing": "Bi, Bi at 1.6 Å", "note": "The lattice lengths are the unstrained crystal's, and the bare levels the strained film's.", "bare_work_function_eV": 4.0}, "fit": "3 cells of Bi(0001) on 4 of Na₂O(111), with [1-100] along [10-1], in 51.7 Å² and 90 atoms; the film is strained by −1.4% and −1.4% in the plane and +2.3% along its normal", "values": {"electron_barrier_eV": 2.57, "hole_barrier_eV": 1.02, "work_of_separation_J_per_m2": 0.29, "shortest_distance_across_A": 3.14, "interface_dipole_eV": 1.09}, "standard_errors": {}, "definitions": {"electron_barrier_eV": "The substrate's conduction edge less the Fermi level.", "hole_barrier_eV": "The Fermi level less the substrate's valence edge.", "work_of_separation_J_per_m2": "The energy to part the interface into two relaxed slabs, with the film still strained.", "shortest_distance_across_A": "The shortest distance between an atom of the substrate and one of the film.", "interface_dipole_eV": "How far joining raises the film's levels against the substrate's, from where a common vacuum level puts them."}, "search": ["the learned potential PET-MAD, with D3's dispersion, relaxed 32 placings, and has a work of separation of 0.46 J/m² for this one", "Na₂O ends, before relaxing and in one cell of its face, in Na, O at 0.8 Å, Na at 1.6 Å", "Bi ends, before relaxing and in one cell of its face, in Bi, Bi at 1.6 Å"], "other_endings": [], "bonding": "shortest distance across 3.14 Å (Bi–Na, the film's atom first); contacts within 1.17 times their covalent radii and 0.7 Å of both atoms' shortest: Bi–Na 9.7 per nm² at 3.14–3.66 Å", "structure": {"cell_A": [[7.723, 0.0, 0.0], [-3.862, 6.688, 0.0], [0.0, 0.0, 44.8]], "symbols": "Na O Na Na O Na Na O Na Na O Na Na O Na Na O Na Na O Na Na O Na Na O Na Na O Na Na O Na Na O Na Na O Na Na O Na Na O Na Na O Na Na O Na Na O Na Na O Na Na O Na Na O Na Na O Na Na O Na Na O Na Bi Bi Bi Bi Bi Bi Bi Bi Bi Bi Bi Bi Bi Bi Bi Bi Bi Bi", "substrate_atoms": 72, "positions_from_the_learned_potential_A": [[-3.86, 6.68, 7.18], [1.94, 1.11, 8.01], [0.01, 2.23, 8.81], [1.93, 1.11, 10.39], [0.0, 2.23, 11.17], [0.0, 0.0, 11.96], [0.0, 2.23, 13.53], [0.0, 0.0, 14.32], [1.93, 1.11, 15.11], [0.0, 0.0, 16.69], [1.93, 1.11, 17.48], [0.0, 2.23, 18.26], [1.92, 1.11, 19.84], [-0.01, 2.23, 20.61], [3.85, 6.68, 21.41], [0.0, 2.23, 23.01], [3.85, 6.68, 23.74], [1.92, 1.1, 24.65], [-1.93, 3.34, 7.18], [0.01, 4.46, 8.01], [-1.92, 5.57, 8.81], [-0.0, 4.46, 10.39], [-1.93, 5.57, 11.17], [-1.93, 3.34, 11.96], [-1.93, 5.57, 13.53], [-1.93, 3.34, 14.32], [0.0, 4.46, 15.11], [-1.93, 3.34, 16.69], [0.0, 4.46, 17.48], [-1.93, 5.57, 18.26], [-0.01, 4.46, 19.84], [-1.94, 5.57, 20.61], [5.79, 3.35, 21.41], [-1.95, 5.57, 23.0], [5.78, 3.35, 23.74], [-0.02, 4.47, 24.66], [0.01, 6.68, 7.18], [5.8, 1.11, 8.01], [3.87, 2.23, 8.81], [5.79, 1.11, 10.39], [3.86, 2.23, 11.17], [3.86, 0.0, 11.96], [3.86, 2.23, 13.53], [3.86, 0.0, 14.32], [5.79, 1.11, 15.11], [3.86, 0.0, 16.69], [5.79, 1.11, 17.48], [3.86, 2.23, 18.26], [5.79, 1.11, 19.85], [3.85, 2.23, 20.61], [-0.01, 6.68, 21.41], [3.84, 2.23, 22.99], [-0.02, 6.68, 23.73], [5.78, 1.11, 24.56], [1.94, 3.34, 7.18], [3.87, 4.46, 8.01], [1.94, 5.57, 8.81], [3.86, 4.46, 10.39], [1.93, 5.57, 11.17], [1.93, 3.34, 11.96], [1.93, 5.57, 13.53], [1.93, 3.34, 14.32], [3.86, 4.46, 15.11], [1.93, 3.34, 16.69], [3.86, 4.46, 17.48], [1.93, 5.57, 18.26], [3.85, 4.45, 19.84], [1.92, 5.57, 20.61], [1.92, 3.34, 21.41], [1.92, 5.56, 23.0], [1.92, 3.34, 23.75], [3.85, 4.46, 24.66], [3.06, 5.37, 37.62], [0.49, 5.37, 35.98], [5.64, 0.91, 33.4], [3.06, 5.37, 31.78], [4.35, 3.18, 29.27], [5.64, 0.91, 27.72], [3.06, 0.91, 37.62], [0.49, 0.91, 35.98], [1.78, 3.14, 33.4], [3.07, 0.91, 31.77], [0.48, 5.35, 29.27], [1.79, 3.15, 27.62], [-0.8, 3.14, 37.62], [4.35, 3.14, 35.98], [-2.08, 5.37, 33.4], [-0.8, 3.14, 31.78], [0.52, 0.93, 29.28], [-2.08, 5.39, 27.62]], "relaxed_positions_A": [[-3.86, 6.68, 7.18], [1.94, 1.11, 8.01], [0.01, 2.23, 8.81], [1.93, 1.11, 10.39], [0.0, 2.23, 11.17], [0.0, 0.0, 11.96], [0.0, 2.23, 13.53], [0.0, 0.0, 14.32], [1.93, 1.11, 15.11], [0.0, 0.0, 16.69], [1.93, 1.11, 17.48], [0.0, 2.23, 18.26], [1.93, 1.11, 19.85], [-0.0, 2.23, 20.64], [3.86, 6.69, 21.43], [0.01, 2.24, 23.04], [3.86, 6.68, 23.79], [1.92, 1.08, 24.67], [-1.93, 3.34, 7.18], [0.01, 4.46, 8.01], [-1.92, 5.57, 8.81], [-0.0, 4.46, 10.39], [-1.93, 5.57, 11.17], [-1.93, 3.34, 11.96], [-1.93, 5.57, 13.53], [-1.93, 3.34, 14.32], [0.0, 4.46, 15.11], [-1.93, 3.34, 16.69], [0.0, 4.46, 17.48], [-1.93, 5.57, 18.26], [-0.0, 4.46, 19.85], [-1.93, 5.57, 20.63], [5.79, 3.34, 21.43], [-1.94, 5.57, 23.02], [5.79, 3.35, 23.79], [-0.02, 4.47, 24.68], [0.01, 6.68, 7.18], [5.8, 1.11, 8.01], [3.87, 2.23, 8.81], [5.79, 1.11, 10.39], [3.86, 2.23, 11.17], [3.86, 0.0, 11.96], [3.86, 2.23, 13.53], [3.86, 0.0, 14.32], [5.79, 1.11, 15.11], [3.86, 0.0, 16.69], [5.79, 1.11, 17.48], [3.86, 2.23, 18.26], [5.79, 1.11, 19.85], [3.86, 2.23, 20.64], [-0.01, 6.69, 21.43], [3.84, 2.23, 23.03], [-0.01, 6.68, 23.79], [5.79, 1.12, 24.56], [1.94, 3.34, 7.18], [3.87, 4.46, 8.01], [1.94, 5.57, 8.81], [3.86, 4.46, 10.39], [1.93, 5.57, 11.17], [1.93, 3.34, 11.96], [1.93, 5.57, 13.53], [1.93, 3.34, 14.32], [3.86, 4.46, 15.11], [1.93, 3.34, 16.69], [3.86, 4.46, 17.48], [1.93, 5.57, 18.26], [3.86, 4.46, 19.85], [1.93, 5.57, 20.64], [1.93, 3.34, 21.43], [1.92, 5.56, 23.03], [1.92, 3.34, 23.84], [3.87, 4.46, 24.68], [3.07, 5.38, 37.61], [0.49, 5.38, 35.98], [5.65, 0.92, 33.4], [3.07, 5.39, 31.76], [4.33, 3.18, 29.23], [5.64, 0.91, 27.69], [3.07, 0.92, 37.61], [0.49, 0.92, 35.98], [1.78, 3.15, 33.4], [3.07, 0.93, 31.76], [0.48, 5.33, 29.24], [1.78, 3.15, 27.54], [-0.79, 3.15, 37.61], [4.36, 3.15, 35.98], [-2.08, 5.38, 33.4], [-0.79, 3.15, 31.76], [0.53, 0.92, 29.25], [-2.08, 5.39, 27.57]], "largest_force_eV_per_A": 0.013}, "notes_on_the_results": {"warnings": ["Bi has few states at its Fermi level, which its faces, strain or doping can therefore move, and it's calculated without spin–orbit coupling."]}, "run_times": ["structure search with the learned potential PET-MAD and D3 (90 atoms): 89 s on 16 vCPUs (Intel Xeon).", "r²SCAN+rVV10 potentials and edges of a bulk crystal in our DFT code (3 atoms): 9 s on 16 vCPUs (AMD EPYC).", "HSE06 band edges of a bulk crystal in our DFT code (3 atoms): 6 s on 16 vCPUs (Intel Xeon).", "r²SCAN+rVV10 relaxation of a slab in our DFT code, 3 runs (18 to 90 atoms): 52 to 438 s each on 16 vCPUs (Intel Xeon).", "r²SCAN+rVV10 single point of a slab in our DFT code (90 atoms): 565 s on 60 vCPUs (Intel Xeon).", "r²SCAN+rVV10 single point of a slab in our DFT code, 2 runs (18 to 72 atoms): 72 to 379 s each on 16 vCPUs (Intel Xeon)."]}